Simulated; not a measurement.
{"property": "nucleation of a metal on a surface: a small cluster, flat against heaped", "metal": "Ir", "atoms": 5, "substrate": "bare rutile TiO₂(110)", "series": ["Ir clusters on bare rutile TiO₂(110), by the number of atoms", "Clusters of 5 atoms on bare rutile TiO₂(110), by the metal", "Clusters of 5 Ir atoms, by the substrate"], "slab": "The slab was cut from the bulk crystal, with 3 trilayers, of which the lowest is held. Its back has split water, which stands in for the crystal below. Its cell has 126 atoms. Binding on this face swings with the number of layers. The slab's highest filled level lies in its lower half, about 0.3 eV inside the upper half's gap.", "method": "Plane-wave PAW DFT, with a dipole correction, a 2×2 k-mesh and 0.03 eV of Gaussian smearing, from which the energies are extrapolated to none. r²SCAN+rVV10 (cutoff 570 eV) chose the structures. PBEsol (510 eV) and rev-vdW-DF2 (510 eV) relaxed those again wherever they give a value, with no wider search. All are on r²SCAN+rVV10's lattice. In the DFT code each final energy had a search for lower electronic states with collinear spins, which doesn't try every magnetic order. There is no spin–orbit, zero-point or thermal term, and no vibrations were calculated. The free atom is in each method's lowest state, which needn't be the real atom's.", "search": "The learned potentials PET-MAD-S v1.6.0 and PET-OMat-S v1.0.0 (with D3) and a third one relaxed 490 random, grown and altered starts, and any that split or came within 4.3 Å of its periodic image was dropped. r²SCAN+rVV10 at 450 eV on a 1×1 k-mesh shifted off Γ began to relax 25 of their low structures, and went on with 9, of which 4 had the full settings. A potential also chose some of the relaxations' steps, but every structure here ends on DFT's own forces (at most 0.06 eV/Å, or 0.08 in the other relaxed methods).", "definitions": "A cluster is heaped if an atom sits on top of others, or stands over 1.2 Å above one and clearly further from the slab, so an upright one counts. Any other is called flat, and can be tilted, puckered or even three-dimensional. Either may be a saddle. One under which a bond of the slab has parted counts apart, as reacted. Reactions, alloying and defects weren't searched for. But for their difference, the energies are of the lower of flat and heaped, and a positive binding is a gain.", "known_errors": "This method missed our own marks against measurements. In r²SCAN+rVV10, dimers' binding on metals had a median error of 47% (0.09 eV; always guessing the measured median gives 34%), too strong in 6 of 14, with the right sign in 10 of 11 changes over 0.1 eV. Lone atoms' binding, nearly all on metals, had a median error of 26% (0.53 eV; always guessing the measured median gives 15%), too strong in 21 of 26, with the right sign in 48 of 62 changes over 0.1 eV. Whether the flat cluster of six is the lower gave the observed wetting in 50 of 59 pairs, and wrongly said 'wets' in 9 and 'does not wet' in 0, while guessing that metals alone are wetted gets 50. No nitride, silica or passivated face was among these. A search of twice the effort from another seed, on 25 random pairs of this sort, ended over 0.1 eV lower for 8 of 129 structures and as much higher for 1 (by at most 1.2 eV, or 11% of that one's binding against free atoms). It found 6 forms that the first hadn't, and missed 3. With a denser mesh (and a metal one layer thicker) or a wider sheet, the binding per atom of 12 clusters of four against free atoms moved by at most 0.09 eV (2%). Heaped less flat moved by at most 0.11 eV (10% of its mean size), but for one case whose new search missed the lowest heap, by 2.0 eV.", "energies_eV": {"heaped less flat, for the whole cluster (positive if flat is lower)": {"r²SCAN+rVV10": -1.16, "PBEsol": -1.38, "rev-vdW-DF2": -1.17}, "binding per atom, against lone adatoms": {"r²SCAN+rVV10": 2.32}, "binding of the last atom, against a lone adatom": {"r²SCAN+rVV10": 2.92}, "energy per atom over the bulk metal": {"r²SCAN+rVV10": 2.59, "PBEsol": 2.63}, "binding per atom, against free atoms": {"r²SCAN+rVV10": 4.99, "PBEsol": 5.75, "rev-vdW-DF2": 5.22}, "binding against two clusters, of 3 and 2 atoms": {"r²SCAN+rVV10": 3.62, "PBEsol": 3.73, "rev-vdW-DF2": 3.94}}, "agreement_on_the_sign": {"heaped less flat, for the whole cluster (positive if flat is lower)": "all 3 methods agree", "binding per atom, against lone adatoms": "all 3 methods agree"}, "structures_in_r²SCAN+rVV10": {"surface_cell_ang": [[10.97, 0.0], [3.31, 10.46]], "flat": {"shape": "planar", "raised_atoms": 0, "distances_between_neighbours_ang": [2.33, 2.34, 2.35, 2.43, 2.45, 3.32], "each_atom's_nearest_in_the_slab_ang": ["O 2.33, Ti 2.67", "O 2.04", "O 2.11", "O 2.24", "O 1.94"], "heights_over_the_clean_slab's_highest_atom_but_H_ang": [1.06, 0.99, 1.14, 1.05, 0.96], "largest_move_of_a_slab_atom_but_H_ang": 0.55, "bader_charge_e": 0.72, "atoms'_Hirshfeld_moments_muB": [0.7, 0.6, 0.9, 0.5, 0.1], "moment_of_the_cell_muB": 3.0, "highest_filled_and_lowest_empty_level_on_the_mesh_from_the_vacuum_eV": [-5.47, -4.78], "binding_within_the_cluster_lifted_off_and_frozen_eV": 16.8, "binding_of_that_frozen_cluster_to_the_slab_eV": 6.98, "distance_to_its_periodic_image_ang": 5.6, "atoms_from_its_middle_ang": ["Ir 0.01 -0.95 0.02", "Ir -1.17 1.05 -0.05", "Ir 2.10 0.28 0.10", "Ir 0.83 2.26 0.01", "Ir -1.77 -2.64 -0.08"], "nearest_slab_atoms_ang": ["O -1.21 -4.25 -0.99", "O -2.42 2.34 -1.02", "O 3.52 -0.83 -1.00", "O -0.03 4.04 -1.04", "O 1.23 -2.59 -1.10", "Ti -2.88 -1.94 -2.17", "Ti 1.78 1.56 -2.28", "Ti -0.63 -0.06 -2.41", "O -1.00 -2.01 -2.71", "O -2.59 -0.06 -2.20", "O -0.16 1.80 -2.63", "O 1.31 -0.28 -2.59", "O 2.31 3.57 -2.10", "O -3.52 -3.83 -2.18", "Ti 0.12 -3.52 -2.29", "O 3.75 1.54 -2.23", "Ti 2.49 -1.86 -2.30", "Ti -1.33 3.36 -2.33"]}, "heaped": {"shape": "three-dimensional", "raised_atoms": 1, "distances_between_neighbours_ang": [2.4, 2.46, 2.46, 2.47, 2.47, 2.52, 2.52, 3.32], "each_atom's_nearest_in_the_slab_ang": ["O 2.03", "O 2.12, O 2.22, Ti 2.34", "O 2.12, O 2.22, Ti 2.34", "O 3.85", "O 2.03"], "heights_over_the_clean_slab's_highest_atom_but_H_ang": [1.12, 0.74, 0.74, 2.44, 1.12], "largest_move_of_a_slab_atom_but_H_ang": 0.53, "bader_charge_e": 0.83, "atoms'_Hirshfeld_moments_muB": [0.3, 0.2, 0.2, -0.1, 0.3], "moment_of_the_cell_muB": 1.0, "highest_filled_and_lowest_empty_level_on_the_mesh_from_the_vacuum_eV": [-4.85, -4.64], "binding_within_the_cluster_lifted_off_and_frozen_eV": 16.78, "binding_of_that_frozen_cluster_to_the_slab_eV": 8.16, "distance_to_its_periodic_image_ang": 7.3, "atoms_from_its_middle_ang": ["Ir -0.19 -1.77 -0.12", "Ir 0.70 1.85 -0.49", "Ir -1.98 -0.11 -0.49", "Ir -0.28 0.38 1.21", "Ir 1.74 -0.35 -0.11"], "nearest_slab_atoms_ang": ["O 0.57 -3.31 -1.20", "O 2.98 -1.55 -1.20", "O -3.01 1.59 -1.22", "O -0.61 3.35 -1.22", "O 1.71 2.79 -2.24", "O -3.18 -0.79 -2.23", "Ti 1.27 0.76 -2.48", "Ti -1.11 -0.98 -2.49", "O -0.72 0.99 -2.87", "O 0.78 -1.07 -2.83", "O -1.74 -2.84 -2.54", "O 3.24 0.80 -2.54", "Ti 0.45 4.45 -2.35", "Ti -4.37 0.91 -2.35", "Ti -1.78 2.43 -2.45", "Ti 1.92 -2.62 -2.53"]}}, "lone_adatom": {"binding_against_the_free_atom_eV": {"r²SCAN+rVV10": 2.67, "rev-vdW-DF2": 2.83}, "in_r²SCAN+rVV10": {"each_atom's_nearest_in_the_slab_ang": ["O 1.95"], "heights_over_the_clean_slab's_highest_atom_but_H_ang": [0.71], "largest_move_of_a_slab_atom_but_H_ang": 0.28, "bader_charge_e": 0.27, "atoms'_Hirshfeld_moments_muB": [0.9], "moment_of_the_cell_muB": 1.0, "highest_filled_and_lowest_empty_level_on_the_mesh_from_the_vacuum_eV": [-6.09, -4.84]}}, "free_atom's_unpaired_electrons": {"r²SCAN+rVV10": 3.0, "PBEsol": 3.0, "rev-vdW-DF2": 3.0, "HSE06+D3(BJ)": 3.0}, "bulk_metal_cohesive_energy_eV": {"r²SCAN+rVV10": 7.58, "PBEsol": 8.38, "rev-vdW-DF2": 7.71}, "clean_slab_in_r²SCAN+rVV10": {"band_edges_from_the_vacuum_on_a_2x2_mesh_through_Gamma_eV": [-7.53, -5.3]}, "other_runs": "Those of the lone adatom, the clean slab and the other references are in this pair's record of two atoms, and each smaller cluster's in its own.", "run_times": ["relaxations with a learned potential, and not DFT, 5 runs (131 atoms): 2 to 36 s each on one shared H100.", "search for a cluster's structures on the learned potential PET-MAD-S v1.6.0 (131 atoms): 1,327 s on 8 vCPUs (AMD EPYC).", "search for a cluster's structures on the learned potential PET-OMat-S v1.0.0 (131 atoms): 1,166 s on 8 vCPUs (AMD EPYC).", "r²SCAN+rVV10 points of a first look at a cluster, in the DFT code, 11 runs (131 atoms): 178 to 694 s each on 8 vCPUs (AMD EPYC, Intel Xeon).", "r²SCAN+rVV10 points of a first look at a cluster (first steps chosen on PET-OMat-S v1.0.0, corrected to them), in the DFT code, 9 runs (131 atoms): 241 to 748 s each on 8 vCPUs (AMD EPYC, Intel Xeon).", "r²SCAN+rVV10 points of a first look at a cluster (first steps chosen on PET-MAD-S v1.6.0, corrected to them), in the DFT code, 5 runs (131 atoms): 303 to 682 s each on 8 vCPUs (AMD EPYC, Intel Xeon).", "r²SCAN+rVV10 points that relax a cluster (first steps chosen on PET-OMat-S v1.0.0, corrected to them), in the DFT code, 4 runs (131 atoms): 439 to 1,059 s each on 8 vCPUs (AMD EPYC, Intel Xeon).", "r²SCAN+rVV10 points that relax a cluster, in the DFT code, 3 runs (131 atoms): 299 to 442 s each on 8 vCPUs (AMD EPYC, Intel Xeon).", "r²SCAN+rVV10 points that relax a cluster (first steps chosen on PET-MAD-S v1.6.0, corrected to them), in the DFT code, 2 runs (131 atoms): 267 to 445 s each on 8 vCPUs (AMD EPYC).", "r²SCAN+rVV10 points that relax a cluster, with the search for lower states, in the DFT code, 2 runs (131 atoms): 862 to 2,546 s each on 16 vCPUs (AMD EPYC).", "r²SCAN+rVV10 points that relax a cluster, with the search for lower states (first steps chosen on PET-OMat-S v1.0.0, corrected to them), in the DFT code, 2 runs (131 atoms): 1,165 to 1,421 s each on 16 vCPUs (AMD EPYC).", "PBEsol points that relax a cluster, with the search for lower states, in the DFT code, 2 runs (131 atoms): 1,497 to 1,638 s each on 16 vCPUs (AMD EPYC).", "rev-vdW-DF2 points that relax a cluster, with the search for lower states, in the DFT code (131 atoms): 2,536 s on 16 vCPUs (AMD EPYC).", "r²SCAN+rVV10 single points of a cluster lifted off its slab, with the search for lower states, in the DFT code, 2 runs (5 atoms): 364 to 990 s each on 8 vCPUs (AMD EPYC, Intel Xeon).", "PBEsol points that relax a cluster, with the search for lower states (first steps chosen on PET-OMat-S v1.0.0, corrected to them), in the DFT code (131 atoms): 608 s on 16 vCPUs (AMD EPYC).", "rev-vdW-DF2 points that relax a cluster, with the search for lower states (first steps chosen on PET-OMat-S v1.0.0, corrected to them), in the DFT code (131 atoms): 1,131 s on 16 vCPUs (AMD EPYC)."]}